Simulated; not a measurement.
{"step": "Ti(NH)F4* → Ti(NH)F3* + F*", "face": "TiN(100)", "method": "r²SCAN+rVV10 single points in two plane-wave PAW programs, our DFT code and VASP 6.6.1 (at 600 eV, mostly on its GW or hard potentials, with real-space projectors and from a rough start in RPBE), on a saddle and the minima on its two sides, as rev-vdW-DF2 made them from a learned potential's path. They share the slab of 96 atoms, the k-mesh and the smearing. Both values are without spin, so that they can be compared. rev-vdW-DF2 found no moment at the saddle, though r²SCAN may have a lower, magnetic state. The minima needn't be the lowest states of the reactants and products, and a star marks what is adsorbed. This tests the programs, and says nothing of the functional's own error.", "bonded": {"before": "Ti to 1 N and 4 Ti; F to 1 Ti (×3); N to 1 Ti", "top": "Ti to 1 N and 4 Ti; F to 1 Ti (×2); F to 2 Ti; N to 1 Ti", "after": "Ti to 1 N and 4 Ti; F to 1 Ti (×3); N to 1 Ti"}, "top_above_the_minimum_before_it_eV": {"our DFT code": 1.334, "VASP": 1.335, "difference": "0.001 eV, 0.1% of their mean size"}, "top_above_the_minimum_after_it_eV": {"our DFT code": 0.793, "VASP": 0.796, "difference": "0.003 eV, 0.4% of their mean size"}, "run_times": ["r²SCAN+rVV10 single point on a slab in our DFT code, with a search for lower electronic states, 3 runs (103 atoms): 238 to 380 s each on 16 vCPUs (Intel Xeon)."]}